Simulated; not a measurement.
{"formula": "Ba5Mg2Sb5F", "space_group": "Cmcm", "property": "band gap", "method": {"name": "HSE06, without phonons or spin–orbit coupling, but for the values that name the coupling", "program": "dft", "known_error": "In our tests on 27 semiconductors to which it gave under 1 eV, HSE06 missed the measured gap by 0.2 eV on average."}, "notes": ["The change that spin–orbit coupling makes to the gap is from HSE06 made self-consistent with it.", "In our tests on 16 gaps under 4 eV, HSE06 with the coupling was 0.2 eV narrower than measured on average, and it can be 1 eV narrower in an ionic crystal.", "Coordinates of k are in the reciprocal axes of the conventional cell."], "caution": "Some of these results are doubtful; see the notes after them.", "structure": {"cell": {"a": 4.954, "b": 23.25, "c": 15.421}, "sites": [["Ba", "4a", 0, 0, 0], ["Ba", "4c", 0, 0.0948, 0.25], ["Ba", "4c", 0, 0.8997, 0.25], ["Ba", "8f", 0, 0.2764, 0.6199], ["Mg", "8f", 0, 0.3657, 0.0894], ["Sb", "4c", 0, 0.293, 0.25], ["Sb", "8f", 0, 0.1493, 0.0052], ["Sb", "8f", 0, 0.4893, 0.1584], ["F", "4c", 0, 0.649, 0.25]], "relaxed_in": "r²SCAN+rVV10", "starting_structure": "a guess, made by putting other elements into another crystal's structure, and relaxing or resizing it with learned potentials"}, "values": {"band_gap_eV": 0.37, "gap_type": "direct", "valence_top_at": "Γ", "conduction_bottom_at": "Γ", "least_direct_gap_eV": 0.37, "band_gap_with_spin_orbit_eV": 0.29, "least_direct_gap_with_spin_orbit_eV": 0.29}, "ground_state": {"method": "r²SCAN+rVV10", "program": "dft", "energy_above_hull_meV_per_atom": 0, "band_gap_eV": 0.09, "band_gap_with_spin_orbit_eV": 0.0, "magnetic_order": "none"}, "notes_on_the_results": {"notes": ["The conduction bands are as low at the zone-boundary point k = (0, 1, 0), to within 0.01 eV.", "In so narrow a gap the coupling may have inverted the bands, which this calculation doesn't check.", "The remaining notes are on the crystal's structure and ground state.", "Spin–orbit coupling takes the ground state's density of states at the Fermi level from 0.00 to 0.02 per eV per atom."]}, "run_times": {"this_property": ["HSE06 single point with band energies, 8 runs (26 atoms): from 32 s (10 k-points, bands at 2 k-points) to 1.7 min (20 k-points, bands at 10 k-points) on 32 vCPUs (AMD EPYC), summing to 8.5 min.", "HSE06+SOC single point (26 atoms, 20 k-points): 8.7 min on 32 vCPUs (AMD EPYC).", "HSE06+SOC single point with band energies, 3 runs (26 atoms, 20 k-points): from 11 min (bands at 6 k-points) to 24 min (bands at 5 k-points) on 16 vCPUs (Intel Xeon), summing to 54 min.", "Together these used 24 vCPU-hours."]}}